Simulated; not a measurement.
{"subject": "Diffusion of Al's own atoms along the Σ13 (510)[001] symmetric tilt boundary of Al (fcc)", "series": ["Solutes and the host's own atoms diffusing along the Σ13 (510)[001] symmetric tilt boundary of Al (fcc), in which the moving element changes", "Diffusion of the host's own atoms along grain boundaries of Al (fcc), in which the boundary changes", "Diffusion of the host's own atoms along the Σ13 (510)[001] symmetric tilt boundary of metals, in which the host changes"], "method": "Plane-wave PAW r²SCAN, at a cutoff of 300 eV, with no spin–orbit coupling, zero-point energy, tunnelling or entropy. The periodic cell has 204 sites and one defect, 10.2 Å from its images. Its size is fixed, as are the atoms at its second boundary, 13.7 Å away. The perfect crystal's cell has 108 sites, and meshes that are about as dense. A learned potential proposed the defect's forms and the hops between them, some of several atoms at once, within about 4.5 Å of the boundary. An optimiser of ours then relaxed on r²SCAN's forces the forms that might be lowest, and the forms and saddles of the lowest routes, aiming at 0.03 eV/Å, on 3 k-points and with a Gaussian smearing of 0.25 eV. Those runs had no spin. Each relaxed hop was traced from end to end, in steps that move no atom by more than about 1 Å, so a short one may have no points but its ends and its top. No frequencies were calculated. Each energy is a single point on 18 k-points, with a search for lower electronic states, extrapolated from a smearing of 0.15 eV. There the program solves a few k-points and interpolates to the rest, and the search's trials take a coarser mesh. The other methods are such single points on r²SCAN's deciding structures, on 18 k-points, scaled to their own volume of Al: PBEsol (300 eV, lengths × 1.0048) and RPBE (300 eV, lengths × 1.0177). Lengths, charges and moments are r²SCAN's. A route is a chain of hops that carries the defect on without end, at least partly along the named direction, and its migration barrier is its highest point over that defect's lowest form. An activation energy adds the cost of forming that defect, with the host's atoms taken from or given to the perfect crystal.", "known_errors": "In random cases without a gap, a second search, twice as hard and on another potential, changed the easiest direction's value by 0.03 eV on average (2% of the mean value), and by over 0.1 eV in 4 of 32, and the other direction's by 0.02 eV on average (1% of the mean value), and by over 0.1 eV in 3 of 32. In tests, mostly of metals' grain boundaries, a new search in a cell of about twice the area changed the easiest direction's value by 0.15 eV on average (8% of the mean value), and by over 0.1 eV in 7 of 12, and the other direction's by 0.13 eV on average (6% of the mean value), and by over 0.1 eV in 3 of 11. One ordered boundary or interface at 0 K isn't a real one, which is more disordered and has many routes.", "lab_check": "This sort missed its lab check, of activation energies in metals. Differences between guests in one metal were off by 0.41 eV, or 148% of their measured size. Differences between metals' self-diffusion were off by 0.50 eV, or 54% of their measured size. Most guests' measurements are of the triple product, which includes segregation, and were compared with the route's top over the guest in the perfect crystal. The median of three of our higher-energy boundaries stood for a polycrystal. Each was taken in its easiest direction, though a real polycrystal needs the harder ones too.", "clean_boundary": {"method": "r²SCAN", "crystal": "fcc", "sigma": 13, "disorientation_deg": 22.62, "energy_J_m2": 0.67, "excess_volume_A": 0.38, "work_of_separation_J_m2": 1.64, "roomiest_hole_radius_A": 2.31, "roomiest_hole_radius_in_the_bulk_A": 2.0, "repeat_in_coincidence_cells": 1, "found_by": "A search of 1,780 trials on interatomic potentials, ranked by the learned PET-MAD, varied the grains' slide, the boundary's number of atoms and its repeat, at the crystal's composition. r²SCAN relaxed the lowest candidates, and this is the lowest of those that ended soundly, or the simplest that ties with it. Another form lies within 3% of its energy."}, "doubts": ["Some of these results are doubtful; see the notes after them."], "in_the_perfect_crystal": [{"defect": "the Al vacancy", "searched": {"PET-MAD": {"starts": 5, "forms": 1, "paths": 1}, "r²SCAN": {"forms": 1, "paths": 1}}, "forms": [{"form": "A", "emptiest_Al_site_before_it_was_emptied": {"neighbours_A": {"Al": [2.82, 2.82, 2.82, 2.82, 2.82, 2.82, 2.82, 2.82, 2.82, 2.82, 2.82, 2.82]}, "next_atom_beyond_those_A": 3.99, "Voronoi_volume_A3": 15.9}, "nearest_atom_to_that_site_now_A": 2.78, "over_the_lowest_form_eV": {"r²SCAN": 0.0}}], "formation_energy_eV": {"r²SCAN": 0.74, "PBEsol": 0.76, "RPBE": 0.65}, "main_hops": [{"hop": 1, "between_forms": ["A", "A"], "atoms_that_move_A": [["Al", 2.74]], "Al_at_the_top": {"neighbours_A": {"Al": [2.58, 2.59, 2.59, 2.59, 3.06, 3.06, 3.06, 3.06]}, "next_atom_beyond_those_A": 3.7, "Voronoi_volume_A3": 19.9}, "top_over_its_two_ends_eV": {"r²SCAN": [0.77, 0.77]}, "top_over_the_lowest_form_eV": {"r²SCAN": 0.77}}], "lowest_route_in_any_direction": {"hops_in_a_repeat": 1, "repeat_A": 2.83, "highest_hop": 1, "migration_barrier_eV": {"r²SCAN": 0.77, "PBEsol": 0.63, "RPBE": 0.6}}}, {"defect": "the Al interstitial", "searched": {"PET-MAD": {"starts": 32, "forms": 1, "paths": 62}, "r²SCAN": {"forms": 1, "paths": 1, "further_tops_looked_at": 1}}, "forms": [{"form": "A", "Al_atom_farthest_off_a_site": {"neighbours_A": {"Al": [2.35, 2.48, 2.49, 2.49, 2.49, 2.78, 2.93, 2.93, 2.94, 2.95]}, "next_atom_beyond_those_A": 4.03, "Voronoi_volume_A3": 14.0, "from_the_nearest_Al_site_A": 1.18}, "host_atoms_well_off_their_sites": 2, "over_the_lowest_form_eV": {"r²SCAN": 0.0}}], "formation_energy_eV": {"r²SCAN": 3.59, "PBEsol": 3.03, "RPBE": 2.84}, "main_hops": [{"hop": 1, "between_forms": ["A", "A"], "atoms_that_move_A": [["Al", 1.16], ["Al", 0.9], ["Al", 0.9]], "Al_at_the_top": {"neighbours_A": {"Al": [2.39, 2.39, 2.47, 2.47, 2.58, 2.58, 2.87, 2.88]}, "next_atom_beyond_those_A": 3.49, "Voronoi_volume_A3": 14.0}, "top_over_its_two_ends_eV": {"r²SCAN": [0.14, 0.14]}, "top_over_the_lowest_form_eV": {"r²SCAN": 0.14}}], "lowest_route_in_any_direction": {"hops_in_a_repeat": 2, "repeat_A": 3.99, "highest_hop": 1, "migration_barrier_eV": {"r²SCAN": 0.14, "PBEsol": 0.11, "RPBE": 0.11}}}], "at_the_boundary": [{"defect": "the Al vacancy", "searched": {"PET-MAD": {"starts": 55, "forms": 36, "paths": 266}, "r²SCAN": {"forms": 15, "paths": 15, "further_tops_looked_at": 59}}, "forms": [{"form": "A", "emptiest_Al_site_before_it_was_emptied": {"height_A": 0.15, "neighbours_A": {"Al": [2.65, 2.66, 2.66, 2.66, 2.67, 2.67, 2.67, 2.71, 2.8, 2.8]}, "next_atom_beyond_those_A": 3.65, "Voronoi_volume_A3": 14.9}, "nearest_atom_to_that_site_now_A": 2.44, "over_the_lowest_form_eV": {"r²SCAN": 0.0}}, {"form": "B", "emptiest_Al_site_before_it_was_emptied": {"height_A": 0.15, "neighbours_A": {"Al": [2.65, 2.66, 2.66, 2.66, 2.67, 2.67, 2.67, 2.71, 2.8, 2.8]}, "next_atom_beyond_those_A": 3.65, "Voronoi_volume_A3": 14.9}, "nearest_atom_to_that_site_now_A": 2.42, "over_the_lowest_form_eV": {"r²SCAN": 0.01}}, {"form": "C", "emptiest_Al_site_before_it_was_emptied": {"height_A": 0.15, "neighbours_A": {"Al": [2.65, 2.66, 2.66, 2.66, 2.67, 2.67, 2.67, 2.71, 2.8, 2.8]}, "next_atom_beyond_those_A": 3.65, "Voronoi_volume_A3": 14.9}, "nearest_atom_to_that_site_now_A": 2.43, "over_the_lowest_form_eV": {"r²SCAN": 0.01}}, {"form": "D", "emptiest_Al_site_before_it_was_emptied": {"height_A": 1.9, "neighbours_A": {"Al": [2.67, 2.67, 2.74, 2.76, 2.76, 2.77, 2.85, 2.85, 2.86, 2.89, 2.89]}, "next_atom_beyond_those_A": 3.47, "Voronoi_volume_A3": 16.3}, "nearest_atom_to_that_site_now_A": 2.4, "over_the_lowest_form_eV": {"r²SCAN": 0.18}}, {"form": "E", "emptiest_Al_site_before_it_was_emptied": {"height_A": 1.57, "neighbours_A": {"Al": [2.66, 2.66, 2.75, 2.75, 2.75, 2.75, 2.89, 2.89, 2.89, 2.91, 2.91]}, "next_atom_beyond_those_A": 3.47, "Voronoi_volume_A3": 16.4}, "nearest_atom_to_that_site_now_A": 2.44, "over_the_lowest_form_eV": {"r²SCAN": 0.22}}, {"form": "F", "emptiest_Al_site_before_it_was_emptied": {"height_A": 1.9, "neighbours_A": {"Al": [2.67, 2.67, 2.74, 2.76, 2.76, 2.77, 2.85, 2.85, 2.86, 2.89, 2.89]}, "next_atom_beyond_those_A": 3.47, "Voronoi_volume_A3": 16.3}, "nearest_atom_to_that_site_now_A": 2.47, "over_the_lowest_form_eV": {"r²SCAN": 0.25}}, {"form": "G", "emptiest_Al_site_before_it_was_emptied": {"height_A": 1.11, "neighbours_A": {"Al": [2.6, 2.65, 2.71, 2.75, 2.75, 2.87, 2.89, 2.89, 3.09, 3.09]}, "next_atom_beyond_those_A": 3.88, "Voronoi_volume_A3": 17.7}, "nearest_atom_to_that_site_now_A": 1.61, "host_atoms_well_off_their_sites": 1, "over_the_lowest_form_eV": {"r²SCAN": 0.26}}, {"form": "H", "emptiest_Al_site_before_it_was_emptied": {"height_A": 1.11, "neighbours_A": {"Al": [2.6, 2.65, 2.71, 2.75, 2.75, 2.87, 2.89, 2.89, 3.09, 3.09]}, "next_atom_beyond_those_A": 3.88, "Voronoi_volume_A3": 17.7}, "nearest_atom_to_that_site_now_A": 1.94, "host_atoms_well_off_their_sites": 1, "over_the_lowest_form_eV": {"r²SCAN": 0.3}}, {"form": "I", "emptiest_Al_site_before_it_was_emptied": {"height_A": 1.85, "neighbours_A": {"Al": [2.65, 2.72, 2.79, 2.79, 2.81, 2.81, 2.83, 2.83, 2.91, 2.91, 2.91, 3.02]}, "next_atom_beyond_those_A": 3.81, "Voronoi_volume_A3": 16.0}, "nearest_atom_to_that_site_now_A": 2.46, "over_the_lowest_form_eV": {"r²SCAN": 0.4}}, {"form": "J", "emptiest_Al_site_before_it_was_emptied": {"height_A": 2.45, "neighbours_A": {"Al": [2.65, 2.74, 2.74, 2.82, 2.84, 2.84, 2.87, 2.87, 2.94, 2.97]}, "next_atom_beyond_those_A": 3.59, "Voronoi_volume_A3": 17.5}, "nearest_atom_to_that_site_now_A": 2.46, "over_the_lowest_form_eV": {"r²SCAN": 0.42}}, {"form": "K", "emptiest_Al_site_before_it_was_emptied": {"height_A": 2.0, "neighbours_A": {"Al": [2.74, 2.74, 2.76, 2.79, 2.79, 2.88, 2.93, 2.93, 2.95, 2.95, 2.99]}, "next_atom_beyond_those_A": 3.43, "Voronoi_volume_A3": 17.1}, "nearest_atom_to_that_site_now_A": 2.58, "over_the_lowest_form_eV": {"r²SCAN": 0.47}}], "main_hops": [{"hop": 1, "between_forms": ["C", "C"], "atoms_that_move_A": [["Al", 0.68], ["Al", 0.68]], "Al_at_the_top": {"height_A": 0.19, "neighbours_A": {"Al": [2.84, 2.86, 2.98, 3.0, 3.0, 3.02, 3.13, 3.17, 3.23, 3.28, 3.28, 3.32, 3.39, 3.46]}, "next_atom_beyond_those_A": 4.0, "Voronoi_volume_A3": 20.7}, "top_over_its_two_ends_eV": {"r²SCAN": [0.01, 0.01]}, "top_over_the_lowest_form_eV": {"r²SCAN": 0.02}}, {"hop": 2, "between_forms": ["D", "C"], "atoms_that_move_A": [["Al", 2.19]], "Al_at_the_top": {"height_A": 0.73, "neighbours_A": {"Al": [2.64, 2.65, 2.65, 2.73, 2.76, 2.82, 2.95, 2.98, 3.26]}, "next_atom_beyond_those_A": 3.39, "Voronoi_volume_A3": 19.0}, "top_over_its_two_ends_eV": {"r²SCAN": [0.08, 0.25]}, "top_over_the_lowest_form_eV": {"r²SCAN": 0.26}}, {"hop": 3, "between_forms": ["G", "H"], "atoms_that_move_A": [["Al", 2.0], ["Al", 1.05], ["Al", 0.84]], "Al_at_the_top": {"height_A": 1.11, "neighbours_A": {"Al": [2.56, 2.6, 2.65, 2.74, 2.8, 3.01, 3.02, 3.2]}, "next_atom_beyond_those_A": 3.27, "Voronoi_volume_A3": 18.5}, "top_over_its_two_ends_eV": {"r²SCAN": [0.29, 0.25]}, "top_over_the_lowest_form_eV": {"r²SCAN": 0.55}}, {"hop": 4, "between_forms": ["J", "K"], "atoms_that_move_A": [["Al", 2.41]], "Al_at_the_top": {"height_A": 1.85, "neighbours_A": {"Al": [2.71, 2.79, 2.81, 2.88, 2.92, 3.05, 3.08, 3.18, 3.24, 3.31, 3.32]}, "next_atom_beyond_those_A": 3.78, "Voronoi_volume_A3": 20.8}, "top_over_its_two_ends_eV": {"r²SCAN": [0.14, 0.09]}, "top_over_the_lowest_form_eV": {"r²SCAN": 0.56}}, {"hop": 5, "between_forms": ["A", "I"], "atoms_that_move_A": [["Al", 2.32]], "Al_at_the_top": {"height_A": 0.68, "neighbours_A": {"Al": [2.6, 2.6, 2.62, 2.62, 2.84, 3.08, 3.17, 3.24, 3.24, 3.25]}, "next_atom_beyond_those_A": 3.6, "Voronoi_volume_A3": 19.0}, "top_over_its_two_ends_eV": {"r²SCAN": [0.73, 0.33]}, "top_over_the_lowest_form_eV": {"r²SCAN": 0.73}}, {"hop": 6, "between_forms": ["K", "I"], "atoms_that_move_A": [["Al", 2.6]], "Al_at_the_top": {"height_A": 1.89, "neighbours_A": {"Al": [2.58, 2.6, 2.72, 2.72, 2.82, 2.99, 3.02]}, "next_atom_beyond_those_A": 3.33, "Voronoi_volume_A3": 20.2}, "top_over_its_two_ends_eV": {"r²SCAN": [0.41, 0.49]}, "top_over_the_lowest_form_eV": {"r²SCAN": 0.89}}], "lowest_route_along_[001]": {"hops_in_a_repeat": 3, "repeat_A": {"[001]": 3.99, "[1-50]": 0.0}, "highest_hop": 2, "migration_barrier_eV": {"r²SCAN": 0.26, "PBEsol": 0.24, "RPBE": 0.21}}, "lowest_route_along_[1-50]": {"hops_in_a_repeat": 6, "repeat_A": {"[001]": 7.99, "[1-50]": 10.18}, "highest_hop": 6, "migration_barrier_eV": {"r²SCAN": 0.89, "PBEsol": 0.83, "RPBE": 0.73}}}, {"defect": "the Al interstitial", "searched": {"PET-MAD": {"starts": 175, "forms": 37, "paths": 1012}, "r²SCAN": {"forms": 17, "paths": 13, "further_tops_looked_at": 34}}, "forms": [{"form": "A", "Al_atom_farthest_off_a_site": {"height_A": 0.54, "neighbours_A": {"Al": [2.58, 2.61, 2.72, 2.72, 2.74, 2.75, 2.75, 2.8, 2.85, 2.87]}, "next_atom_beyond_those_A": 3.68, "Voronoi_volume_A3": 16.1, "from_the_nearest_Al_site_A": 1.99}, "host_atoms_well_off_their_sites": 4, "over_the_lowest_form_eV": {"r²SCAN": 0.0}}, {"form": "B", "Al_atom_farthest_off_a_site": {"height_A": 0.74, "neighbours_A": {"Al": [2.59, 2.62, 2.67, 2.67, 2.77, 2.78, 2.84, 2.96, 3.02, 3.25, 3.3]}, "next_atom_beyond_those_A": 3.87, "Voronoi_volume_A3": 17.1, "from_the_nearest_Al_site_A": 1.8}, "host_atoms_well_off_their_sites": 4, "over_the_lowest_form_eV": {"r²SCAN": 0.01}}, {"form": "C", "Al_atom_farthest_off_a_site": {"height_A": 0.26, "neighbours_A": {"Al": [2.59, 2.6, 2.69, 2.73, 2.73, 2.78, 2.8, 2.81, 2.84, 2.98]}, "next_atom_beyond_those_A": 3.71, "Voronoi_volume_A3": 16.3, "from_the_nearest_Al_site_A": 2.05}, "host_atoms_well_off_their_sites": 2, "over_the_lowest_form_eV": {"r²SCAN": 0.03}}, {"form": "D", "Al_atom_farthest_off_a_site": {"height_A": 0.57, "neighbours_A": {"Al": [2.59, 2.63, 2.64, 2.66, 2.77, 2.81, 2.81, 2.94, 3.21, 3.22]}, "next_atom_beyond_those_A": 3.6, "Voronoi_volume_A3": 17.4, "from_the_nearest_Al_site_A": 1.54}, "host_atoms_well_off_their_sites": 2, "over_the_lowest_form_eV": {"r²SCAN": 0.06}}, {"form": "E", "Al_atom_farthest_off_a_site": {"height_A": 0.11, "neighbours_A": {"Al": [2.59, 2.61, 2.63, 2.64, 2.66, 2.69, 2.69, 2.83, 2.83, 3.02, 3.22]}, "next_atom_beyond_those_A": 4.07, "Voronoi_volume_A3": 15.2, "from_the_nearest_Al_site_A": 2.11}, "host_atoms_well_off_their_sites": 2, "over_the_lowest_form_eV": {"r²SCAN": 0.09}}, {"form": "F", "Al_atom_farthest_off_a_site": {"height_A": 0.66, "neighbours_A": {"Al": [2.67, 2.68, 2.68, 2.68, 2.69, 2.76, 2.8, 2.83, 2.83, 2.9]}, "next_atom_beyond_those_A": 3.73, "Voronoi_volume_A3": 16.9, "from_the_nearest_Al_site_A": 1.95}, "host_atoms_well_off_their_sites": 5, "over_the_lowest_form_eV": {"r²SCAN": 0.46}}, {"form": "G", "Al_atom_farthest_off_a_site": {"height_A": 0.52, "neighbours_A": {"Al": [2.6, 2.65, 2.65, 2.66, 2.71, 2.77, 2.8, 3.04, 3.07, 3.1]}, "next_atom_beyond_those_A": 3.74, "Voronoi_volume_A3": 17.2, "from_the_nearest_Al_site_A": 1.62}, "host_atoms_well_off_their_sites": 4, "over_the_lowest_form_eV": {"r²SCAN": 0.63}}, {"form": "H", "Al_atom_farthest_off_a_site": {"height_A": 0.55, "neighbours_A": {"Al": [2.7, 2.71, 2.72, 2.73, 2.73, 2.74, 2.75, 2.76, 2.76, 2.77, 2.82]}, "next_atom_beyond_those_A": 3.8, "Voronoi_volume_A3": 15.1, "from_the_nearest_Al_site_A": 2.13}, "host_atoms_well_off_their_sites": 5, "over_the_lowest_form_eV": {"r²SCAN": 0.67}}, {"form": "I", "Al_atom_farthest_off_a_site": {"height_A": 0.49, "neighbours_A": {"Al": [2.62, 2.68, 2.72, 2.72, 2.73, 2.73, 2.73, 2.74, 2.76, 2.82, 2.85]}, "next_atom_beyond_those_A": 3.73, "Voronoi_volume_A3": 15.0, "from_the_nearest_Al_site_A": 2.15}, "host_atoms_well_off_their_sites": 5, "over_the_lowest_form_eV": {"r²SCAN": 0.82}}, {"form": "J", "Al_atom_farthest_off_a_site": {"height_A": 1.03, "neighbours_A": {"Al": [2.46, 2.66, 2.67, 2.67, 2.68, 2.73, 2.76, 3.03, 3.05]}, "next_atom_beyond_those_A": 3.56, "Voronoi_volume_A3": 16.9, "from_the_nearest_Al_site_A": 1.52}, "host_atoms_well_off_their_sites": 4, "over_the_lowest_form_eV": {"r²SCAN": 0.95}}], "main_hops": [{"hop": 1, "between_forms": ["B", "B"], "atoms_that_move_A": [["Al", 0.58]], "Al_at_the_top": {"height_A": 1.03, "neighbours_A": {"Al": [2.6, 2.63, 2.63, 2.67, 2.76, 2.76, 2.84, 2.92]}, "next_atom_beyond_those_A": 3.46, "Voronoi_volume_A3": 17.8}, "top": "Its higher end, as no barrier was found between the two.", "top_over_its_two_ends_eV": {"r²SCAN": [0.0, 0.0]}, "top_over_the_lowest_form_eV": {"r²SCAN": 0.01}}, {"hop": 2, "between_forms": ["B", "A"], "atoms_that_move_A": [["Al", 1.17], ["Al", 1.03]], "Al_at_the_top": {"height_A": 0.74, "neighbours_A": {"Al": [2.59, 2.62, 2.67, 2.67, 2.77, 2.78, 2.84, 2.96, 3.02, 3.25, 3.3]}, "next_atom_beyond_those_A": 3.87, "Voronoi_volume_A3": 17.1}, "top": "Its higher end, as no barrier was found between the two.", "top_over_its_two_ends_eV": {"r²SCAN": [0.0, 0.01]}, "top_over_the_lowest_form_eV": {"r²SCAN": 0.01}}, {"hop": 3, "between_forms": ["C", "D"], "atoms_that_move_A": [["Al", 0.68]], "Al_at_the_top": {"height_A": 0.62, "neighbours_A": {"Al": [2.6, 2.61, 2.64, 2.65, 2.77, 2.81, 2.83, 2.87]}, "next_atom_beyond_those_A": 3.31, "Voronoi_volume_A3": 17.5}, "top": "Its higher end, as no barrier was found between the two.", "top_over_its_two_ends_eV": {"r²SCAN": [0.02, 0.0]}, "top_over_the_lowest_form_eV": {"r²SCAN": 0.06}}, {"hop": 4, "between_forms": ["G", "C"], "atoms_that_move_A": [["Al", 2.39], ["Al", 2.09], ["Al", 1.67], ["Al", 1.41]], "Al_at_the_top": {"height_A": 0.66, "neighbours_A": {"Al": [2.55, 2.56, 2.61, 2.76, 2.85, 2.9, 2.97, 3.1]}, "next_atom_beyond_those_A": 3.2, "Voronoi_volume_A3": 18.1}, "top_over_its_two_ends_eV": {"r²SCAN": [0.38, 0.98]}, "top_over_the_lowest_form_eV": {"r²SCAN": 1.01}}, {"hop": 5, "between_forms": ["J", "D"], "atoms_that_move_A": [["Al", 2.56], ["Al", 2.36], ["Al", 1.58]], "Al_at_the_top": {"height_A": 2.3, "neighbours_A": {"Al": [2.63, 2.64, 2.69, 2.72, 2.84, 2.85, 2.93, 3.09]}, "next_atom_beyond_those_A": 3.39, "Voronoi_volume_A3": 19.4}, "top_over_its_two_ends_eV": {"r²SCAN": [0.12, 1.01]}, "top_over_the_lowest_form_eV": {"r²SCAN": 1.07}}, {"hop": 6, "between_forms": ["J", "G"], "atoms_that_move_A": [["Al", 2.31]], "Al_at_the_top": {"height_A": 0.92, "neighbours_A": {"Al": [2.61, 2.62, 2.64, 2.65, 2.85, 3.12, 3.19, 3.27]}, "next_atom_beyond_those_A": 3.3, "Voronoi_volume_A3": 19.4}, "top_over_its_two_ends_eV": {"r²SCAN": [0.33, 0.64]}, "top_over_the_lowest_form_eV": {"r²SCAN": 1.27}}], "lowest_route_along_[001]": {"hops_in_a_repeat": 3, "repeat_A": {"[001]": 3.99, "[1-50]": 0.0}, "highest_hop": 2, "migration_barrier_eV": {"r²SCAN": 0.01, "PBEsol": 0.0, "RPBE": 0.0}}, "lowest_route_along_[1-50]": {"hops_in_a_repeat": 4, "repeat_A": {"[001]": 4.0, "[1-50]": 10.18}, "highest_hop": 6, "migration_barrier_eV": {"r²SCAN": 1.27, "PBEsol": 1.1, "RPBE": 0.98}}}], "result": {"in the perfect crystal": {"carried_in_r²SCAN_by": "the Al vacancy", "activation_energy_eV": {"r²SCAN": 1.52, "PBEsol": 1.39, "RPBE": 1.24}}, "along [001]": {"carried_in_r²SCAN_by": "the Al interstitial", "activation_energy_eV": {"r²SCAN": 0.18, "PBEsol": 0.13, "RPBE": 0.12}}, "along [1-50]": {"carried_in_r²SCAN_by": "the Al vacancy", "activation_energy_eV": {"r²SCAN": 1.13, "PBEsol": 1.06, "RPBE": 0.94}}, "easiest_direction_less_the_perfect_crystal_eV": {"r²SCAN": -1.34, "PBEsol": -1.26, "RPBE": -1.12}, "agreement": "The methods agree on the sign. In r²SCAN, PBEsol and RPBE the activation energy is lower along the boundary. They span 0.22 eV, or 16% of the largest.", "log10_rates": {"about": "The common logarithm of (kT/h) exp(−E/kT), per second, with that activation energy as E. The prefactor is assumed, and entropies and correlation are left out, so it may be off by a few powers of ten.", "at_100_C": {"easiest direction": {"r²SCAN": 10.5, "PBEsol": 11.1, "RPBE": 11.3, "spread": 0.8}, "perfect crystal": {"r²SCAN": -7.6, "PBEsol": -5.9, "RPBE": -3.9, "spread": 3.7}}, "at_400_C": {"easiest direction": {"r²SCAN": 11.8, "PBEsol": 12.2, "RPBE": 12.2, "spread": 0.4}, "perfect crystal": {"r²SCAN": 1.8, "PBEsol": 2.7, "RPBE": 3.9, "spread": 2.1}}}}, "structures": {"of": "the Al interstitial, at the boundary, relaxed in r²SCAN", "cell_A": [[11.984, 0.0, 0.0], [0.0, 10.1844, 0.0], [0.0, 0.0, 27.3918]], "boundary_at_z_A": 13.7, "symbols": "Al Al Al Al Al Al Al Al Al Al Al Al Al Al Al Al Al Al Al Al Al Al Al Al Al Al Al Al Al Al Al Al Al Al Al Al Al Al Al Al Al Al Al Al Al Al Al Al Al Al Al Al Al Al Al Al Al Al Al Al Al Al Al Al Al Al Al Al Al Al Al Al Al Al Al Al Al Al Al Al Al Al Al Al Al Al Al Al Al Al Al Al Al Al Al Al Al Al Al Al Al Al Al Al Al Al Al Al Al Al Al Al Al Al Al Al Al Al Al Al Al Al Al Al Al Al Al Al Al Al Al Al Al Al Al Al Al Al Al Al Al Al Al Al Al Al Al Al Al Al Al Al Al Al Al Al Al Al Al Al Al Al Al Al Al Al Al Al Al Al Al Al Al Al Al Al Al Al Al Al Al Al Al Al Al Al Al Al Al Al Al Al Al Al Al Al Al Al Al Al Al Al Al Al Al", "lowest_form_A": [[1.0, 6.85, 0.13], [1.0, 0.68, 0.15], [3.0, 8.91, 0.15], [3.0, 4.81, 0.49], [1.0, 2.98, 1.49], [3.0, 0.99, 1.9], [3.0, 7.18, 25.4], [1.0, 9.13, 25.54], [3.0, 1.05, 25.82], [1.0, 3.08, 26.28], [4.99, 6.85, 0.13], [4.99, 0.68, 0.15], [6.99, 8.91, 0.15], [6.99, 4.81, 0.49], [4.99, 2.98, 1.49], [6.99, 0.99, 1.9], [6.99, 7.18, 25.4], [4.99, 9.13, 25.54], [6.99, 1.05, 25.82], [4.99, 3.08, 26.28], [8.99, 6.85, 0.13], [8.99, 0.68, 0.15], [10.98, 8.91, 0.15], [10.98, 4.81, 0.49], [8.99, 2.98, 1.49], [10.98, 0.99, 1.9], [10.98, 7.18, 25.4], [8.99, 9.13, 25.54], [10.98, 1.05, 25.82], [8.99, 3.08, 26.28], [1.0, 9.08, 2.14], [2.99, 7.15, 2.3], [1.0, 5.32, 2.74], [3.0, 3.37, 3.29], [1.0, 1.33, 3.76], [2.99, 9.51, 4.08], [1.0, 7.56, 4.4], [2.99, 5.66, 4.78], [0.99, 3.72, 5.21], [2.99, 1.74, 5.63], [0.99, 9.93, 6.01], [2.99, 7.96, 6.37], [0.99, 6.02, 6.77], [2.99, 4.07, 7.16], [0.98, 2.13, 7.57], [2.98, 0.16, 7.93], [0.98, 8.36, 8.32], [2.98, 6.38, 8.72], [0.98, 4.44, 9.14], [2.97, 2.51, 9.53], [0.99, 0.57, 9.88], [2.98, 8.76, 10.19], [0.96, 6.75, 10.64], [2.98, 4.77, 11.14], [0.99, 2.94, 11.62], [2.98, 0.99, 11.84], [1.01, 9.14, 12.11], [2.97, 7.13, 12.42], [2.94, 3.3, 13.86], [3.01, 9.42, 13.92], [0.99, 1.25, 13.85], [0.96, 5.28, 13.25], [2.37, 6.98, 14.99], [0.95, 9.22, 15.63], [0.98, 3.06, 16.0], [2.97, 4.91, 16.54], [0.91, 6.87, 17.16], [2.95, 8.86, 17.46], [0.99, 0.7, 17.81], [2.98, 2.65, 18.16], [0.98, 4.53, 18.54], [3.0, 6.49, 18.96], [0.99, 8.48, 19.41], [2.98, 0.26, 19.75], [1.0, 2.22, 20.14], [2.99, 4.18, 20.53], [1.0, 6.11, 20.93], [3.0, 8.06, 21.31], [1.0, 10.03, 21.7], [2.99, 1.82, 22.08], [1.0, 3.79, 22.48], [3.0, 5.73, 22.93], [1.0, 7.64, 23.28], [3.0, 9.59, 23.62], [1.0, 1.4, 23.97], [2.99, 3.42, 24.43], [1.0, 5.37, 24.94], [4.99, 9.08, 2.14], [6.99, 7.15, 2.3], [4.99, 5.32, 2.74], [6.99, 3.37, 3.28], [4.99, 1.33, 3.76], [6.99, 9.51, 4.07], [4.99, 7.57, 4.4], [6.99, 5.66, 4.78], [4.99, 3.72, 5.21], [6.99, 1.74, 5.63], [4.99, 9.93, 6.0], [6.99, 7.96, 6.37], [4.99, 6.02, 6.76], [6.99, 4.07, 7.16], [4.99, 2.12, 7.56], [6.99, 0.16, 7.93], [4.98, 8.35, 8.3], [6.99, 6.38, 8.72], [4.98, 4.43, 9.12], [6.99, 2.51, 9.53], [4.98, 0.55, 9.85], [6.98, 8.76, 10.19], [4.98, 6.73, 10.61], [6.99, 4.77, 11.14], [4.98, 2.85, 11.49], [6.98, 0.98, 11.84], [4.98, 9.14, 12.06], [7.0, 7.13, 12.42], [7.02, 3.3, 13.86], [6.94, 9.41, 13.92], [4.98, 1.3, 13.81], [4.98, 5.03, 13.08], [7.6, 6.97, 14.98], [4.99, 7.36, 14.24], [6.99, 1.14, 15.86], [4.98, 3.11, 15.96], [6.99, 4.92, 16.54], [4.98, 6.91, 16.94], [7.0, 8.86, 17.46], [4.98, 0.78, 17.88], [6.99, 2.65, 18.15], [4.98, 4.57, 18.49], [6.96, 6.5, 18.96], [4.98, 8.48, 19.35], [6.98, 0.26, 19.76], [4.99, 2.26, 20.15], [6.98, 4.18, 20.53], [4.98, 6.11, 20.9], [6.97, 8.06, 21.31], [4.99, 10.03, 21.68], [6.98, 1.82, 22.08], [4.99, 3.8, 22.49], [6.98, 5.73, 22.93], [4.99, 7.64, 23.28], [6.99, 9.59, 23.63], [4.99, 1.4, 23.97], [6.99, 3.42, 24.43], [4.99, 5.37, 24.95], [8.99, 9.08, 2.14], [10.98, 7.15, 2.3], [8.98, 5.32, 2.74], [10.98, 3.37, 3.29], [8.99, 1.33, 3.76], [10.98, 9.51, 4.08], [8.99, 7.57, 4.4], [10.98, 5.66, 4.78], [8.99, 3.72, 5.21], [10.98, 1.74, 5.63], [8.98, 9.93, 6.01], [10.98, 7.97, 6.37], [8.99, 6.02, 6.77], [10.98, 4.08, 7.16], [8.98, 2.12, 7.57], [10.98, 0.16, 7.94], [8.98, 8.36, 8.32], [10.98, 6.39, 8.72], [8.99, 4.44, 9.14], [10.98, 2.53, 9.54], [8.98, 0.57, 9.89], [10.98, 8.78, 10.22], [9.0, 6.75, 10.64], [10.98, 4.79, 11.18], [8.97, 2.93, 11.61], [10.97, 1.04, 11.83], [8.95, 9.13, 12.11], [10.98, 7.16, 12.5], [10.97, 3.31, 13.86], [10.97, 9.48, 13.85], [8.97, 1.25, 13.84], [9.0, 5.27, 13.25], [10.97, 7.13, 15.15], [9.01, 9.22, 15.63], [10.97, 1.12, 15.86], [8.98, 3.07, 16.0], [10.97, 4.87, 16.54], [9.05, 6.87, 17.16], [10.97, 8.88, 17.51], [8.98, 0.7, 17.81], [10.97, 2.62, 18.17], [8.98, 4.53, 18.54], [10.97, 6.48, 19.05], [8.98, 8.48, 19.41], [10.98, 0.26, 19.77], [8.98, 2.22, 20.14], [10.98, 4.16, 20.55], [8.97, 6.1, 20.93], [10.98, 8.06, 21.34], [8.98, 10.03, 21.7], [10.98, 1.82, 22.08], [8.98, 3.79, 22.48], [10.98, 5.73, 22.93], [8.98, 7.64, 23.28], [10.98, 9.59, 23.64], [8.99, 1.4, 23.97], [10.98, 3.42, 24.43], [8.99, 5.37, 24.95], [4.98, -0.74, 15.76], [2.97, 1.14, 15.86]], "top_of_the_easiest_route_A": [[1.0, 6.85, 0.13], [1.0, 0.68, 0.15], [3.0, 8.91, 0.15], [3.0, 4.81, 0.49], [1.0, 2.98, 1.49], [3.0, 0.99, 1.9], [3.0, 7.18, 25.4], [1.0, 9.13, 25.54], [3.0, 1.05, 25.82], [1.0, 3.08, 26.28], [4.99, 6.85, 0.13], [4.99, 0.68, 0.15], [6.99, 8.91, 0.15], [6.99, 4.81, 0.49], [4.99, 2.98, 1.49], [6.99, 0.99, 1.9], [6.99, 7.18, 25.4], [4.99, 9.13, 25.54], [6.99, 1.05, 25.82], [4.99, 3.08, 26.28], [8.99, 6.85, 0.13], [8.99, 0.68, 0.15], [10.98, 8.91, 0.15], [10.98, 4.81, 0.49], [8.99, 2.98, 1.49], [10.98, 0.99, 1.9], [10.98, 7.18, 25.4], [8.99, 9.13, 25.54], [10.98, 1.05, 25.82], [8.99, 3.08, 26.28], [0.99, 9.08, 2.14], [2.99, 7.14, 2.3], [0.99, 5.32, 2.74], [2.99, 3.36, 3.29], [0.99, 1.32, 3.76], [2.99, 9.5, 4.07], [0.99, 7.55, 4.4], [2.99, 5.64, 4.78], [0.99, 3.7, 5.21], [2.99, 1.71, 5.63], [0.98, 9.91, 6.0], [2.98, 7.94, 6.37], [0.98, 5.99, 6.76], [2.98, 4.04, 7.16], [0.97, 2.09, 7.56], [2.98, 0.12, 7.93], [0.97, 8.33, 8.31], [2.97, 6.34, 8.71], [0.96, 4.4, 9.12], [2.97, 2.45, 9.51], [0.97, 0.51, 9.87], [2.97, 8.72, 10.18], [0.94, 6.71, 10.61], [2.97, 4.71, 11.09], [0.98, 2.84, 11.53], [2.97, 0.91, 11.84], [1.0, 9.07, 12.12], [2.96, 7.06, 12.36], [2.95, 3.22, 13.78], [2.98, 9.34, 13.96], [0.98, 1.23, 13.82], [0.95, 5.1, 13.08], [4.64, 7.16, 14.43], [0.93, 9.29, 15.68], [2.98, 1.13, 15.83], [1.03, 3.13, 15.94], [3.03, 5.11, 16.38], [1.82, 6.96, 14.72], [2.98, 8.89, 17.46], [1.0, 0.75, 17.82], [3.0, 2.72, 18.08], [1.0, 4.56, 18.5], [3.02, 6.51, 18.95], [1.01, 8.51, 19.41], [2.99, 0.3, 19.74], [1.01, 2.25, 20.12], [3.0, 4.19, 20.51], [1.02, 6.12, 20.92], [3.0, 8.07, 21.31], [1.01, 10.05, 21.7], [3.0, 1.84, 22.07], [1.01, 3.8, 22.48], [3.0, 5.74, 22.92], [1.01, 7.64, 23.28], [3.0, 9.6, 23.62], [1.0, 1.41, 23.97], [3.0, 3.43, 24.43], [1.0, 5.37, 24.95], [4.99, 9.08, 2.14], [6.98, 7.14, 2.3], [4.99, 5.32, 2.73], [6.99, 3.36, 3.29], [4.99, 1.32, 3.76], [6.98, 9.5, 4.07], [4.99, 7.55, 4.4], [6.98, 5.64, 4.78], [4.99, 3.7, 5.21], [6.98, 1.71, 5.63], [4.98, 9.91, 6.0], [6.98, 7.94, 6.37], [4.98, 5.99, 6.76], [6.98, 4.05, 7.16], [4.98, 2.08, 7.56], [6.98, 0.12, 7.94], [4.98, 8.32, 8.3], [6.98, 6.35, 8.72], [4.98, 4.39, 9.11], [6.98, 2.48, 9.53], [4.97, 0.5, 9.86], [6.96, 8.72, 10.22], [4.99, 6.69, 10.6], [6.98, 4.75, 11.16], [4.97, 2.8, 11.48], [6.98, 0.96, 11.82], [4.95, 9.06, 12.11], [6.91, 7.09, 12.54], [7.01, 3.26, 13.84], [6.95, 9.44, 13.89], [4.97, 1.25, 13.81], [4.96, 4.98, 13.06], [7.31, 7.1, 15.15], [5.01, 9.39, 15.74], [6.98, 1.15, 15.86], [4.96, 3.13, 15.92], [7.01, 4.88, 16.54], [5.07, 6.94, 17.06], [7.02, 8.9, 17.5], [4.99, 0.78, 17.85], [7.0, 2.65, 18.16], [5.0, 4.58, 18.48], [6.99, 6.5, 18.99], [4.99, 8.51, 19.38], [6.99, 0.28, 19.77], [4.99, 2.26, 20.13], [6.99, 4.18, 20.53], [4.99, 6.12, 20.91], [6.99, 8.07, 21.32], [4.99, 10.05, 21.69], [6.99, 1.83, 22.08], [4.99, 3.81, 22.48], [6.99, 5.74, 22.93], [5.0, 7.65, 23.28], [6.99, 9.6, 23.63], [5.0, 1.41, 23.97], [6.99, 3.43, 24.43], [5.0, 5.37, 24.95], [8.98, 9.08, 2.14], [10.98, 7.14, 2.3], [8.98, 5.32, 2.73], [10.98, 3.36, 3.29], [8.98, 1.32, 3.76], [10.98, 9.5, 4.08], [8.98, 7.55, 4.4], [10.97, 5.65, 4.78], [8.98, 3.7, 5.21], [10.98, 1.71, 5.63], [8.98, 9.91, 6.01], [10.97, 7.94, 6.37], [8.97, 6.0, 6.77], [10.96, 4.05, 7.16], [8.97, 2.1, 7.57], [10.97, 0.13, 7.94], [8.97, 8.33, 8.34], [10.95, 6.36, 8.73], [8.97, 4.41, 9.15], [10.96, 2.49, 9.53], [8.96, 0.54, 9.89], [10.96, 8.73, 10.23], [8.96, 6.71, 10.7], [10.94, 4.76, 11.17], [8.96, 2.92, 11.64], [10.95, 0.99, 11.82], [8.95, 9.1, 12.11], [10.97, 7.12, 12.54], [10.95, 3.28, 13.84], [10.96, 9.47, 13.85], [8.97, 1.23, 13.84], [8.96, 5.3, 13.39], [10.93, 7.16, 15.19], [9.0, 9.23, 15.64], [10.99, 1.15, 15.85], [8.99, 3.07, 15.98], [10.98, 4.88, 16.52], [9.04, 6.87, 17.15], [10.97, 8.9, 17.52], [8.99, 0.71, 17.81], [10.99, 2.64, 18.16], [9.0, 4.54, 18.53], [10.99, 6.49, 19.04], [8.99, 8.48, 19.42], [10.98, 0.28, 19.77], [8.99, 2.24, 20.14], [11.0, 4.17, 20.54], [8.99, 6.11, 20.94], [10.99, 8.07, 21.34], [8.99, 10.04, 21.7], [10.99, 1.83, 22.08], [8.99, 3.8, 22.48], [10.99, 5.74, 22.93], [8.99, 7.64, 23.28], [10.99, 9.6, 23.63], [8.99, 1.41, 23.97], [10.99, 3.43, 24.43], [8.99, 5.37, 24.95], [12.93, 6.92, 17.17]]}, "notes_on_the_results": {"doubts": ["For the Al interstitial, at the boundary: in this narrow cell it can travel through its periodic image, by a closed row of displaced atoms or by leaving a part of itself behind, which is no lone defect's route. Such forms, and the hops whose proposed paths do so, were set aside. "]}, "run_times": ["search for forms and paths on the learned potential PET-MAD, 3 runs (203 to 205 atoms): 1,490 to 5,226 s each on 16 vCPUs (AMD EPYC, Intel Xeon).", "r²SCAN relaxations of forms, paths and saddles in the DFT code, 51 runs (107 to 205 atoms): 34 to 770 s each on 8 vCPUs (AMD EPYC, AMD EPYC 9755).", "search for forms and paths on the learned potential PET-MAD, 31 runs (107 to 205 atoms): 2 to 5,070 s each on 8 vCPUs (AMD EPYC, Intel Xeon).", "r²SCAN single point, with a search for lower electronic states, in the DFT code, 17 runs (203 to 205 atoms): 17 to 26 s each on one H100.", "r²SCAN single point, with a search for lower electronic states, in the DFT code, 14 runs (203 to 205 atoms): 16 to 26 s each on one H200.", "PBEsol stresses of the perfect crystal, for its lattice, in the DFT code (1 atoms): 4 s on 16 vCPUs (AMD EPYC).", "PBEsol single point, with a search for lower electronic states, in the DFT code, 4 runs (203 to 205 atoms): 13 to 14 s each on one H200.", "PBEsol single point, with a search for lower electronic states, in the DFT code, 3 runs (203 to 205 atoms): 15 to 17 s each on one H100.", "RPBE stresses of the perfect crystal, for its lattice, in the DFT code (1 atoms): 4 s on 16 vCPUs (AMD EPYC).", "RPBE single point, with a search for lower electronic states, in the DFT code, 6 runs (203 to 205 atoms): 14 to 19 s each on one H200.", "RPBE single point, with a search for lower electronic states, in the DFT code (205 atoms): 16 s on one H100.", "r²SCAN single point, with a search for lower electronic states, in the DFT code (204 atoms): 165 s on 16 vCPUs (AMD EPYC).", "PBEsol single point, with a search for lower electronic states, in the DFT code (204 atoms): 186 s on 16 vCPUs (AMD EPYC).", "RPBE single point, with a search for lower electronic states, in the DFT code (204 atoms): 113 s on 16 vCPUs (AMD EPYC).", "r²SCAN single point, with a search for lower electronic states, in the DFT code, 5 runs (107 to 109 atoms): 74 to 95 s each on 8 vCPUs (AMD EPYC).", "PBEsol single point, with a search for lower electronic states, in the DFT code, 5 runs (107 to 109 atoms): 36 to 44 s each on 8 vCPUs (AMD EPYC).", "RPBE single point, with a search for lower electronic states, in the DFT code, 5 runs (107 to 109 atoms): 38 to 50 s each on 8 vCPUs (AMD EPYC)."]}